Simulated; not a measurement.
{"formula": "BaCuIn2Ge", "space_group": "I4mm", "property": "Bader charges", "method": {"name": "r²SCAN, with Bader's analysis of the density", "program": "our DFT code", "known_error": "In our tests on over 100 crystals, our DFT code's and VASP's mean charges of an element differed by 0.01 e in the median, and by about 0.3 e at most, in perchlorates, where our DFT code's match a calculation with all the electrons."}, "notes": ["A Bader charge is not an oxidation state: in a salt it's usually smaller, and in an alloy it also counts how the atoms share the space.", "Our own script averages the atoms' charges, and gives any maximum of the density on a bond between two like atoms of a non-metal or metalloid to those atoms.", "Electrons between the atoms, as in an electride, count as an atom's unless the density has a maximum there."], "values": {"mean_charges_e": {"Ba": 1.23, "Cu": -0.41, "In": 0.03, "Ge": -0.87}, "mean_basin_volumes_Å3": {"Ba": 26.6, "Cu": 18.8, "In": 24.7, "Ge": 27.1}}, "structure": {"cell": {"a": 4.602, "c": 11.516}, "sites": [["Ba", "2a", 0, 0, 0], ["Cu", "2a", 0, 0, 0.3775], ["In", "4b", 0, 0.5, 0.2528], ["Ge", "2a", 0, 0, 0.5925]], "relaxed_in": "r²SCAN", "starting_structure": "a guess, made by putting other elements into another crystal's structure, and relaxing or resizing it with learned potentials"}, "ground_state": {"method": "r²SCAN", "program": "our DFT code", "energy_above_hull_meV_per_atom": 7, "magnetic_order": "none"}, "run_times": {"this_property": ["Our DFT code, r²SCAN single point with Bader charges (5 atoms, 864 k-points): 19 s on 4 vCPUs (AMD EPYC)."]}}